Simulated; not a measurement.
{"material": "P2₁/c LaTaO₄(100) on P6₃/m Si₃N₄(10-10)", "family": "junctions of semiconductors and insulators", "design": {"substrate": "Si3N4", "film": "LaTaO4", "fit": 1}, "method": "One abrupt interface between two stoichiometric slabs in vacuum, at 0 K, with the film strained to the substrate. Indices are on the axes of each space group's standard setting. Each crystal was relaxed beforehand in r²SCAN+rVV10 in VASP. The learned potential PET-MAD ranked its faces and endings, and with D3 chose the arrangement, and but for magnetic metals and some other magnets set the film's thinning and inner displacements and each slab's far face, which DFT holds as they are. r²SCAN+rVV10 in our DFT code (PAW, 480 eV, dipole correction) relaxed up to 6 Å on each side of the interface, and the same atoms of each slab alone, for up to three pairs of endings. The values are those of the pair with the highest work of separation less the cost of its two cuts, which is the potential's less what the bare slabs gain in DFT. Band edges are those of the unstrained bulk crystals in HSE06, plus any spin–orbit shift from r²SCAN in VASP, lined up by the atoms' potentials in each slab's middle, and followed to the interface along any field there.", "check_against_measurements": {"summary": "The valence offsets were compared with published measurements on 103 pairs, whatever face was measured, and the conduction offsets on 40, many of them derived from measured gaps. They were 0.91 and 0.93 eV off (root mean square). Half of the valence offsets were within 0.38 eV, but 19 missed by over 1 eV, and the worst by 3.9 eV. Sorted afterwards, those with a face that is said to be made neutral by a partly filled plane, or with a warning of a field, did no better than predicting no change, and those with a gap of over 6 eV were about 1.2 eV off. The work and the dipole are unchecked. About a fifth of the library was added after this comparison: most of its magnets, ordered alloys and semimetals, every crystal of over 24 atoms, and those with Pr, Nd or a noble gas.", "properties": {"valence offset": {"bar": "missed, with a mean error in a change of 0.92 eV, against a bar of 0.35 and 1.76 for predicting no change", "least_change_taken_as_resolved": "0.95 eV"}, "conduction offset": {"bar": "missed, with a mean error in a change of 0.70 eV, against a bar of 0.35 and 1.42 for predicting no change", "least_change_taken_as_resolved": "0.95 eV"}}}, "warnings": ["Nothing tests how far the two crystals would react in time, or whether this interface could be grown. Other faces, endings or oxygen contents can give very different values."], "caution": "Some of these results are doubtful; see the notes after them.", "substrate": {"formula": "Si3N4", "space_group": "P6_3/m", "lattice_lengths_A": [7.597, 7.597, 2.903], "face": "(10-10)", "cells_in_the_ending": 1, "outer_planes_before_relaxing": "Si, N₃ at 0.6 Å, Si at 1.1 Å, Si at 1.5 Å", "on_the_relaxed_bare_face": "each element's outermost atom lies at a depth of 0.0 Å for N and 0.1 Å for Si", "hse06_gap_eV": 5.79, "r2scan_rvv10_gap_without_spin_orbit_coupling_eV": 4.97, "spin_orbit_coupling_included": false, "bare_ionisation_energy_eV": 7.53, "bare_electron_affinity_eV": 1.74}, "film": {"formula": "LaTaO4", "space_group": "P2_1/c", "lattice_lengths_A": [7.617, 5.561, 7.799], "face": "(100)", "cells_in_the_ending": 1, "outer_planes_before_relaxing": "La₂O₂, O₂ at 0.3 Å, Ta₂O₂ at 1.6 Å, O₂ at 2.5 Å", "on_the_relaxed_bare_face": "each element's outermost atom lies at a depth of 0.0 Å for O, 0.7 Å for La and 1.4 Å for Ta", "note": "The lattice lengths are the unstrained crystal's, and the bare levels the strained film's.", "hse06_gap_eV": 5.0, "r2scan_rvv10_gap_without_spin_orbit_coupling_eV": 3.98, "spin_orbit_coupling_included": true, "bare_ionisation_energy_eV": 7.53, "bare_electron_affinity_eV": 2.53}, "fit": "1 cell of LaTaO₄(100) on 2 of Si₃N₄(10-10), with [010] along [0001], in 44.1 Å² and 156 atoms; the film is strained by +4.4% and −2.6% in the plane and −1.1% along its normal", "values": {"valence_offset_eV": -2.93, "conduction_offset_eV": -3.72, "work_of_separation_J_per_m2": 2.35, "shortest_distance_across_A": 1.69, "interface_dipole_eV": -2.93, "alignment": "staggered (type II), with the lower conduction edge in LaTaO₄ and the higher valence edge in Si₃N₄"}, "standard_errors": {"valence_offset_eV": 0.05, "conduction_offset_eV": 0.05, "interface_dipole_eV": 0.05}, "definitions": {"valence_offset_eV": "The film's valence edge less the substrate's.", "conduction_offset_eV": "The film's conduction edge less the substrate's.", "work_of_separation_J_per_m2": "The energy to part the interface into two relaxed slabs, with the film still strained.", "shortest_distance_across_A": "The shortest distance between an atom of the substrate and one of the film.", "interface_dipole_eV": "How far joining raises the film's levels against the substrate's, from where a common vacuum level puts them.", "standard_errors": "Rough allowances for tied endings, a field in a slab, charge in r²SCAN's bands or a semimetal's gap on the k-mesh. They aren't statistical, and leave out the method's own error."}, "search": ["the learned potential PET-MAD, with D3's dispersion, relaxed 32 placings, and has a work of separation of 2.41 J/m² for this one", "Si₃N₄ ends, before relaxing and in one cell of its face, in Si, N₃ at 0.6 Å, Si at 1.1 Å, Si at 1.5 Å", "LaTaO₄ ends, before relaxing and in one cell of its face, in La₂O₂, O₂ at 0.3 Å, Ta₂O₂ at 1.6 Å, O₂ at 2.5 Å"], "other_endings": [], "bonding": "shortest distance across 1.69 Å (O–Si, the film's atom first); contacts within 1.17 times their covalent radii and 0.7 Å of both atoms' shortest: O–Si 4.5 per nm² at 1.69–1.73 Å, La–N 6.8 per nm² at 2.28–2.82 Å", "structure": {"cell_A": [[5.805, 0.0, 0.0], [0.0, 7.597, 0.0], [0.0, 0.0, 53.76]], "symbols": "Si N N N Si Si N N Si Si N N N Si Si N N N Si Si N N Si Si N N N Si Si N N N Si Si N N Si Si N N N Si Si N N N Si Si N N Si Si N N N Si Si N N N Si Si N N Si Si N N N Si Si N N N Si Si N N Si Si N N N Si O O La La O O Ta Ta O O O O O O O O Ta Ta O O La La O O O O La La O O Ta Ta O O O O O O O O Ta Ta O O La La O O O O La La O O Ta Ta O O O O O O O O Ta Ta O O La La O O", "substrate_atoms": 84, "positions_from_the_learned_potential_A": [[0.72, 7.37, 6.93], [2.18, 3.79, 6.75], [2.18, 6.57, 6.87], [0.73, 1.39, 7.05], [2.18, 2.33, 7.46], [2.18, 5.01, 7.83], [0.73, 5.27, 8.78], [2.18, 2.35, 9.22], [0.73, 2.41, 10.16], [0.72, 5.4, 10.52], [2.18, 6.23, 10.96], [0.73, 1.01, 11.18], [0.73, 3.8, 11.18], [2.18, 0.22, 11.67], [0.73, 3.58, 12.91], [2.18, 7.6, 13.38], [2.18, 2.78, 13.4], [0.73, 5.17, 13.61], [2.18, 6.0, 14.05], [2.18, 1.38, 14.43], [0.73, 1.41, 15.38], [2.18, 6.19, 15.78], [0.73, 6.22, 16.73], [0.73, 1.59, 17.1], [2.18, 2.43, 17.55], [0.73, 4.82, 17.75], [0.73, 0.0, 17.77], [2.18, 4.01, 18.25], [0.73, 7.38, 19.48], [2.18, 3.81, 19.97], [2.18, 6.58, 19.99], [0.73, 1.39, 20.12], [2.18, 2.2, 20.59], [2.18, 5.19, 21.03], [0.73, 5.26, 21.97], [2.18, 2.27, 22.3], [0.73, 2.36, 23.22], [0.75, 5.26, 23.71], [2.18, 6.11, 24.28], [0.65, 0.95, 24.33], [0.8, 3.68, 24.25], [2.14, 0.15, 24.76], [3.63, 7.37, 6.93], [5.08, 3.79, 6.75], [5.08, 6.57, 6.87], [3.63, 1.39, 7.05], [5.08, 2.33, 7.46], [5.08, 5.01, 7.83], [3.63, 5.27, 8.78], [5.08, 2.35, 9.22], [3.63, 2.41, 10.16], [3.63, 5.4, 10.52], [5.08, 6.23, 10.96], [3.63, 1.01, 11.18], [3.63, 3.8, 11.18], [5.08, 0.22, 11.67], [3.63, 3.58, 12.91], [5.08, 7.6, 13.38], [5.08, 2.78, 13.4], [3.63, 5.17, 13.61], [5.08, 6.0, 14.05], [5.08, 1.38, 14.43], [3.63, 1.41, 15.38], [5.08, 6.19, 15.78], [3.63, 6.22, 16.73], [3.63, 1.59, 17.1], [5.08, 2.43, 17.55], [3.63, 4.82, 17.75], [3.63, 0.0, 17.77], [5.08, 4.01, 18.25], [3.63, 7.38, 19.48], [5.08, 3.82, 19.97], [5.08, 6.58, 19.99], [3.63, 1.39, 20.11], [5.08, 2.2, 20.59], [5.07, 5.19, 21.04], [3.62, 5.23, 22.01], [5.08, 2.27, 22.3], [3.63, 2.38, 23.27], [3.64, 5.2, 23.8], [5.1, 6.09, 24.26], [3.59, 0.91, 24.24], [3.74, 3.63, 24.37], [5.0, 0.11, 24.77], [4.82, 5.06, 47.01], [1.78, 1.26, 47.01], [3.22, 3.37, 46.28], [3.38, 7.17, 46.29], [1.89, 5.38, 46.71], [4.7, 1.59, 46.71], [0.33, 5.19, 45.64], [0.46, 1.4, 45.64], [5.74, 7.1, 45.46], [0.86, 3.31, 45.46], [2.29, 0.93, 44.58], [4.31, 4.73, 44.58], [1.46, 5.51, 43.92], [5.13, 1.71, 43.92], [3.84, 6.91, 43.07], [2.76, 3.11, 43.07], [3.41, 1.25, 43.0], [3.19, 5.05, 43.0], [1.94, 0.96, 41.76], [4.65, 4.76, 41.76], [0.53, 3.02, 41.71], [0.26, 6.82, 41.71], [4.61, 1.31, 41.39], [1.98, 5.11, 41.39], [4.88, 6.65, 39.67], [1.71, 2.86, 39.67], [3.16, 4.94, 39.36], [3.43, 1.14, 39.36], [1.76, 7.0, 39.31], [4.84, 3.21, 39.31], [0.31, 6.75, 38.07], [0.48, 2.95, 38.07], [5.67, 1.06, 38.03], [0.92, 4.86, 38.03], [2.31, 2.41, 37.24], [4.28, 6.22, 37.24], [1.38, 7.02, 36.44], [5.21, 3.22, 36.44], [3.83, 0.78, 35.65], [2.76, 4.58, 35.65], [3.39, 2.69, 35.61], [3.21, 6.49, 35.61], [1.94, 2.43, 34.37], [4.65, 6.23, 34.37], [0.53, 4.49, 34.32], [0.26, 0.7, 34.32], [4.61, 2.78, 34.01], [1.98, 6.58, 34.01], [4.88, 0.53, 32.28], [1.71, 4.33, 32.28], [3.16, 6.41, 31.97], [3.43, 2.61, 31.97], [1.76, 0.88, 31.92], [4.84, 4.68, 31.92], [0.34, 0.65, 30.68], [0.46, 4.39, 30.68], [5.67, 2.52, 30.68], [0.89, 6.35, 30.56], [2.29, 3.91, 29.9], [4.66, 0.27, 29.34], [1.64, 0.95, 29.11], [5.05, 4.7, 29.25], [3.64, 2.45, 27.86], [2.8, 6.28, 28.44], [3.13, 4.38, 28.14], [3.17, 0.6, 28.05], [1.5, 4.26, 27.23], [4.84, 0.28, 26.47], [0.32, 6.28, 27.75], [5.49, 2.95, 26.12], [4.42, 4.88, 26.83], [2.09, 0.27, 26.44]], "relaxed_positions_A": [[0.72, 7.37, 6.93], [2.18, 3.79, 6.75], [2.18, 6.57, 6.87], [0.73, 1.39, 7.05], [2.18, 2.33, 7.46], [2.18, 5.01, 7.83], [0.73, 5.27, 8.78], [2.18, 2.35, 9.22], [0.73, 2.41, 10.16], [0.72, 5.4, 10.52], [2.18, 6.23, 10.96], [0.73, 1.01, 11.18], [0.73, 3.8, 11.18], [2.18, 0.22, 11.67], [0.73, 3.58, 12.91], [2.18, 7.6, 13.38], [2.18, 2.78, 13.4], [0.73, 5.17, 13.61], [2.18, 6.0, 14.05], [2.18, 1.38, 14.43], [0.73, 1.41, 15.38], [2.18, 6.19, 15.78], [0.73, 6.22, 16.73], [0.73, 1.59, 17.1], [2.18, 2.43, 17.55], [0.73, 4.82, 17.75], [0.73, 0.0, 17.77], [2.18, 4.01, 18.25], [0.73, 7.38, 19.48], [2.18, 3.82, 19.97], [2.18, 6.58, 20.0], [0.73, 1.39, 20.12], [2.18, 2.2, 20.59], [2.18, 5.19, 21.04], [0.72, 5.26, 21.98], [2.18, 2.27, 22.31], [0.73, 2.36, 23.22], [0.75, 5.26, 23.72], [2.17, 6.1, 24.29], [0.64, 0.95, 24.35], [0.79, 3.68, 24.25], [2.13, 0.15, 24.77], [3.63, 7.37, 6.93], [5.08, 3.79, 6.75], [5.08, 6.57, 6.87], [3.63, 1.39, 7.05], [5.08, 2.33, 7.46], [5.08, 5.01, 7.83], [3.63, 5.27, 8.78], [5.08, 2.35, 9.22], [3.63, 2.41, 10.16], [3.63, 5.4, 10.52], [5.08, 6.23, 10.96], [3.63, 1.01, 11.18], [3.63, 3.8, 11.18], [5.08, 0.22, 11.67], [3.63, 3.58, 12.91], [5.08, 7.6, 13.38], [5.08, 2.78, 13.4], [3.63, 5.17, 13.61], [5.08, 6.0, 14.05], [5.08, 1.38, 14.43], [3.63, 1.41, 15.38], [5.08, 6.19, 15.78], [3.63, 6.22, 16.73], [3.63, 1.59, 17.1], [5.08, 2.43, 17.55], [3.63, 4.82, 17.75], [3.63, 0.0, 17.77], [5.08, 4.01, 18.25], [3.63, 7.38, 19.48], [5.08, 3.82, 19.97], [5.08, 6.58, 20.0], [3.63, 1.39, 20.11], [5.08, 2.2, 20.59], [5.07, 5.19, 21.04], [3.62, 5.22, 22.02], [5.07, 2.27, 22.31], [3.62, 2.38, 23.28], [3.64, 5.2, 23.81], [5.1, 6.08, 24.29], [3.58, 0.9, 24.26], [3.73, 3.63, 24.39], [4.99, 0.1, 24.79], [4.84, 5.07, 47.01], [1.8, 1.27, 47.01], [3.25, 3.37, 46.29], [3.41, 7.17, 46.3], [1.92, 5.39, 46.72], [4.73, 1.59, 46.72], [0.36, 5.2, 45.65], [0.49, 1.4, 45.65], [5.76, 7.11, 45.46], [0.88, 3.31, 45.46], [2.31, 0.94, 44.59], [4.34, 4.74, 44.59], [1.49, 5.51, 43.93], [5.16, 1.71, 43.92], [3.86, 6.92, 43.08], [2.78, 3.12, 43.08], [3.43, 1.26, 43.0], [3.21, 5.06, 43.01], [1.96, 0.97, 41.77], [4.68, 4.76, 41.77], [0.55, 3.03, 41.72], [0.28, 6.83, 41.72], [4.64, 1.32, 41.4], [2.0, 5.12, 41.4], [4.91, 6.66, 39.68], [1.74, 2.86, 39.68], [3.19, 4.95, 39.36], [3.46, 1.15, 39.36], [1.78, 7.01, 39.31], [4.86, 3.21, 39.31], [0.33, 6.75, 38.08], [0.51, 2.95, 38.08], [5.69, 1.07, 38.04], [0.95, 4.87, 38.04], [2.34, 2.42, 37.25], [4.31, 6.22, 37.25], [1.41, 7.03, 36.45], [5.24, 3.23, 36.44], [3.86, 0.79, 35.66], [2.79, 4.58, 35.66], [3.41, 2.69, 35.62], [3.23, 6.49, 35.62], [1.96, 2.44, 34.38], [4.68, 6.23, 34.38], [0.55, 4.5, 34.33], [0.28, 0.7, 34.33], [4.64, 2.79, 34.01], [2.0, 6.59, 34.01], [4.91, 0.53, 32.29], [1.74, 4.33, 32.29], [3.19, 6.42, 31.97], [3.46, 2.62, 31.97], [1.78, 0.88, 31.93], [4.86, 4.68, 31.92], [0.37, 0.67, 30.66], [0.49, 4.39, 30.67], [5.68, 2.52, 30.67], [0.92, 6.35, 30.55], [2.31, 3.92, 29.91], [4.67, 0.27, 29.36], [1.65, 0.94, 29.11], [5.06, 4.71, 29.26], [3.65, 2.45, 27.87], [2.81, 6.28, 28.47], [3.16, 4.38, 28.14], [3.21, 0.59, 28.03], [1.52, 4.27, 27.25], [4.82, 0.27, 26.5], [0.35, 6.29, 27.76], [5.51, 2.95, 26.11], [4.44, 4.88, 26.85], [2.08, 0.27, 26.46]], "largest_force_eV_per_A": 0.059}, "notes_on_the_results": {"warnings": ["The slab of Si₃N₄ carries a field, by which its levels are put 0.34 eV higher at the interface than in its middle. The values are less sure for that.", "Alone, the slab of Si₃N₄ has states deep in its gap, as a face that isn't fully reconstructed does. Its bare levels, the dipole and the work may therefore be far from a real surface's, and so may the line-up where the crystals hardly bond.", "The joined cell has rearranged, moving an atom of La in LaTaO₄ by 1.3 Å, and another search could end elsewhere."]}, "run_times": ["structure search with the learned potential PET-MAD and D3 (156 atoms): 541 s on 16 vCPUs (AMD EPYC).", "r²SCAN+rVV10 potentials and edges of a bulk crystal in our DFT code, 2 runs (14 to 24 atoms): 7 to 8 s each on 16 vCPUs (AMD EPYC).", "HSE06 band edges of a bulk crystal in our DFT code (14 atoms): 12 s on 16 vCPUs (AMD EPYC).", "HSE06 band edges of a bulk crystal in our DFT code (24 atoms): 14 s on 60 vCPUs (AMD EPYC).", "r²SCAN+rVV10 relaxation of a slab in our DFT code, 3 runs (72 to 156 atoms): 59 to 266 s each on 16 vCPUs (AMD EPYC, Intel Xeon).", "r²SCAN+rVV10 single point of a slab in our DFT code, 3 runs (72 to 156 atoms): 22 to 187 s each on 16 vCPUs (AMD EPYC, Intel Xeon)."]}